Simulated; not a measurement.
{"formula": "HfNbRh6", "space_group": "P4/mmm", "property": "plasma frequency and Fermi velocity", "method": {"name": "r²SCAN", "program": "The DFT code and BoltzTraP2 26.3.1", "known_error": "In our tests on 28 metals, its plasma frequencies missed the measured ones by 13% in the median and were mostly too high, most of all in the magnets Fe and FeSn, at 1.7 and 2.6 times the measured."}, "notes": ["BoltzTraP2 interpolated the bands from 7623 irreducible k-points. The sums over the Fermi surface are at 300 K, without spin–orbit coupling. The plasma frequency is Drude's, unscreened. All electrons are taken to have one mean free path λ, which isn't calculated. Correlations that make electrons heavier are left out."], "values": {"plasma_frequency_eV": 5.51, "rms_fermi_velocity_1e5_m_per_s": 5.54, "resistivity_times_mean_free_path_1e-16_ohm_m2": 9.65, "lowest_plasma_frequency_eV": 5.03, "highest_plasma_frequency_eV": 5.74, "resistivity_times_mean_free_path_along_best_axis_1e-16_ohm_m2": 9.09, "resistivity_times_mean_free_path_along_worst_axis_1e-16_ohm_m2": 11.0}, "structure": {"cell": {"a": 5.505, "c": 3.885}, "sites": [["Hf", "1a", 0, 0, 0], ["Nb", "1c", 0.5, 0.5, 0], ["Rh", "2f", 0, 0.5, 0], ["Rh", "4k", 0.2541, 0.2541, 0.5]], "relaxed_in": "r²SCAN", "starting_structure": "a guess, made by putting other elements into another crystal's structure, and relaxing or resizing it with learned potentials"}, "ground_state": {"method": "r²SCAN", "program": "dft", "energy_above_hull_meV_per_atom": 0, "magnetic_order": "none"}, "notes_on_the_results": {"notes": ["The plasma frequency is 5.74 eV in the ab plane and 5.03 along c, with a root mean square of 5.51. On their own k-mesh, these sums have 0.56 states per eV and atom at the Fermi level.", "The resistivity times λ is 9.09 × 10⁻¹⁶ Ω m² in the ab plane and 11.0 along c, with a harmonic mean of 9.65."]}, "run_times": {"this_property": ["r²SCAN single point with band energies, 2 runs (8 atoms, 350 k-points): 19 s (bands at 70 k-points) and 28 s (bands at 180 k-points) on 4 vCPUs (AMD EPYC).", "r²SCAN single point with band energies, 17 runs (8 atoms, 350 k-points): from 8 s (bands at 420 k-points) to 22 s (bands at 1,080 k-points) on 16 vCPUs (AMD EPYC), summing to 4.5 min.", "BoltzTraP2, band interpolation and Boltzmann transport, 5 runs (8 atoms, 8 bands): from 7 s (70 irreducible k-points) to 62 s (2,795 irreducible k-points) on 4 vCPUs (AMD EPYC), summing to 1.7 min.", "BoltzTraP2, band interpolation and Boltzmann transport (8 atoms, 8 bands, 7,623 irreducible k-points): 4.7 min on 32 vCPUs (Intel Xeon).", "Together these used 3.8 vCPU-hours."]}}